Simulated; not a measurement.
{"formula": "Y2Pd4In3", "space_group": "Cmce", "property": "Bader charges", "method": {"name": "r²SCAN, with Bader's analysis of the density", "program": "our DFT code", "known_error": "In our tests on over 100 crystals, our DFT code's and VASP's mean charges of an element differed by 0.01 e in the median, and by about 0.3 e at most, in perchlorates, where our DFT code's match a calculation with all the electrons."}, "notes": ["Sites are numbered by element in the order of the structure's list, and are given only where an element's atoms differ by 0.05 e or more.", "A Bader charge is not an oxidation state: in a salt it's usually smaller, and in an alloy it also counts how the atoms share the space.", "Our own script averages the atoms' charges, and gives any maximum of the density on a bond between two like atoms of a non-metal or metalloid to those atoms.", "Electrons between the atoms, as in an electride, count as an atom's unless the density has a maximum there."], "values": {"mean_charges_e": {"Y": 1.73, "Pd": -1.0, "In": 0.18}, "charges_of_unlike_sites_e": {"Pd1": -0.94, "Pd2": -1.07, "In1": 0.14, "In2": 0.21}, "mean_basin_volumes_Å3": {"Y": 16.5, "Pd": 22.4, "In": 20.1}}, "structure": {"cell": {"a": 5.889, "b": 16.681, "c": 7.454}, "sites": [["Y", "8f", 0, 0.1025, 0.4147], ["Pd", "8e", 0.25, 0.4284, 0.25], ["Pd", "8f", 0, 0.1654, 0.0242], ["In", "4a", 0, 0, 0], ["In", "8e", 0.25, 0.2631, 0.25]], "relaxed_in": "r²SCAN", "starting_structure": "a guess, made by putting other elements into a known structure and scaling its cell"}, "ground_state": {"method": "r²SCAN", "program": "our DFT code", "energy_above_hull_meV_per_atom": 59, "magnetic_order": "none"}, "run_times": {"this_property": ["Our DFT code, r²SCAN single point with Bader charges (18 atoms, 240 k-points): 39 s on 16 vCPUs (Intel Xeon)."]}}